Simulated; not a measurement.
{"series": "Single impacts of Ar at 50 eV on amorphous Si₃N₄, along the normal, aimed at point 2 of an evenly scattered sequence", "what_changes": "the surface's ending or coverage, and with it the atoms at the aim", "about": "These values are gathered from the members' own records, and the series may have further members that aren't given here. A pair of members is compared in the methods that have both. The methods disagree on it if two put it in opposite orders, each by more than any stated margin, and it's otherwise too close to tell if one is within that margin. Signs are counted likewise. A percentage is null where the mean size is within the margin. Agreement between methods doesn't show that they're right.", "quantities": [{"quantity": "the projectile's greatest depth beneath the top layer of Si atoms, in Å", "methods_and_checks": ["Each value is from one trajectory of a neutral atom into a slab at rest, by Born–Oppenheimer dynamics in VASP in the functional that is named. It hasn't been checked against measurements. That layer's height is the one above which the slab at rest has about one such atom per 30 Å²."], "members": [{"member": "a rearranged form of amorphous Si₃N₄ with F and NH", "note": "Its highest Si, which is bonded to 3 N and 1 F, lies 0.5 Å above that layer, and its highest atom of any kind 2.0 Å. Its own record lists a doubt.", "r²SCAN": 3.27}, {"member": "a rearranged form of amorphous Si₃N₄ with NH₂ and NH", "note": "Its highest Si, which is bonded to 4 N, lies 1.3 Å above that layer, and its highest atom of any kind 3.6 Å. Its own record lists a doubt.", "r²SCAN": 0.05, "PBEsol": 0.1, "RPBE": 0.1}]}, {"quantity": "the greatest kinetic energy of any of the slab's atoms, in eV", "methods_and_checks": ["Each value is from one trajectory of a neutral atom into a slab at rest, by Born–Oppenheimer dynamics in VASP in the functional that is named. It hasn't been checked against measurements."], "members": [{"member": "a rearranged form of amorphous Si₃N₄ with F and NH", "note": "Its own record lists a doubt.", "r²SCAN": 8.54}, {"member": "a rearranged form of amorphous Si₃N₄ with NH₂ and NH", "note": "Its own record lists a doubt.", "r²SCAN": 12.04, "PBEsol": 13.23, "RPBE": 12.4}]}, {"quantity": "the potential energy at the step with the greatest force on the projectile, in eV", "methods_and_checks": ["Single points in VASP on structures from one r²SCAN trajectory for each member, counted from the slab at rest and the projectile far away. All the methods share those structures, and what an impact leaves is partly chance, so their agreement doesn't make a jump between members a trend. No such energy has been checked against a measurement."], "members": [{"member": "a rearranged form of amorphous Si₃N₄ with F and NH", "note": "Its own record lists a doubt.", "r²SCAN": 11.43, "r²SCAN+rVV10": 11.25, "PBEsol": 10.63, "RPBE": 11.78}, {"member": "a rearranged form of amorphous Si₃N₄ with NH₂ and NH", "note": "Its own record lists a doubt.", "r²SCAN": 25.77, "r²SCAN+rVV10": 25.58, "PBEsol": 24.68, "RPBE": 26.37}], "agreement": {"margin": 0.2, "all methods": {"on_each_member's_sign": {"agree": 2, "disagree": 0}, "on_each_pair's_order": {"agree": 1, "disagree": 0}}, "r²SCAN+rVV10 against r²SCAN": {"on_each_member's_sign": {"agree": 2, "disagree": 0}, "on_each_pair's_order": {"agree": 1, "disagree": 0}, "mean_difference": -0.185, "mean_absolute_difference_as_percent_of_the_mean_size": 1.0, "mean_absolute_difference_in_changes_between_members_as_percent_of_their_mean_size": 0.1}, "PBEsol against r²SCAN": {"on_each_member's_sign": {"agree": 2, "disagree": 0}, "on_each_pair's_order": {"agree": 1, "disagree": 0}, "mean_difference": -0.945, "mean_absolute_difference_as_percent_of_the_mean_size": 5.1, "mean_absolute_difference_in_changes_between_members_as_percent_of_their_mean_size": 2.0}, "RPBE against r²SCAN": {"on_each_member's_sign": {"agree": 2, "disagree": 0}, "on_each_pair's_order": {"agree": 1, "disagree": 0}, "mean_difference": 0.475, "mean_absolute_difference_as_percent_of_the_mean_size": 2.6, "mean_absolute_difference_in_changes_between_members_as_percent_of_their_mean_size": 1.7}}}]}